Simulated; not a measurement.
{"what": "One Ar atom of 50 eV hits bare Si(100), with buckled dimers (p(2×2)), along the normal, as an ion from a plasma would", "aimed_at": "point 2 of an evenly scattered sequence", "series": "Other records change one of the energy, the projectile, the angle, the aim and the surface.", "method": "Born–Oppenheimer dynamics on r²SCAN forces from plane-wave PAW DFT in VASP, at a cutoff of 400 eV, with the PAW files Si_GW, H_GW and Ar_GW, the Γ point, Gaussian smearing of 0.08 eV and no dipole correction. Our script moved the atoms by velocity Verlet, with a varying time step. The slab was relaxed in r²SCAN, to forces of 0.04 eV/Å, and starts at rest, with no thermal or zero-point motion. The Ar arrives as a neutral atom with 50 eV far from the surface, and stands for an ion that has been neutralised on its way in. The atoms at the slab's back are on weak springs, with friction and a mass of at least 16 daltons, so that they take up the shock as a deep solid would. Atoms over 6.1 Å to the side of the first contact have a weaker friction, which takes up what would have spread sideways, unless the projectile has touched them or they're off their sites. Spin-polarised states are tried as atoms come loose. They're also tried every 70 steps while a bond is broken. If a trial's state is lower, and the atom or group that gains the moment is loose, that gets the difference back as motion, having been pulled back by too high a state. Otherwise the difference is lost. Whatever comes clear of the slab is taken out of the cell, and its energy is corrected for the rest of its way by calculating it and the slab apart. The run ends 60 fs after the last atom had 1 eV or was on its way out, or at a limit of time or steps. It goes on for up to 510 fs after the hardest collision while a halogen, or a projectile heavier than He, is driven in and most of the energy is potential, since it may then rebound. If a bond has changed, an atom other than H is over 2 Å from its place, or the slab has gained or lost an atom, it's then relaxed with its back held, which is a sudden quench.", "surface": "The slab was cut from the bulk crystal, with 7 atomic layers and an H-capped back. The lowest 2 layers and their H are held. The p(2×2) buckling stands in for the real face's closely related c(4×2). For this impact it was repeated sideways, to 2 times the area and thickened by 2.7 Å of its crystal. The cell is Si₁₄₄H₃₂, over 236 Å², and 11.9 Å thick. Here only 64 atoms count as its back, and the rest are free.", "known_errors": "This is one trajectory, and no yield or mean. The first collision changes smoothly with the aim and the energy, but what leaves and what damage stays can change wholly with a shift of a few tenths of an Å, as a real surface's vibrations would bring. The surface is undamaged, where one under a plasma is soon disordered. The electrons stay in their ground state, so an ion's neutralisation energy and any heating of the electrons are left out. Along the part of its path that lies no more than 1 Å outside the slab, Lindhard and Scharff's formula puts the projectile's loss to them at 1.4 eV (3% of its energy), which is only a rough guide for so slow an atom. The usual cells' sizes and frictions were tested with the learned potential NEP89 and a ZBL repulsion, on 780 impacts of Ar at 25 to 75 eV on 13 surfaces, against cells of about 800 to 1,500 atoms, which for the amorphous ones were wider but no deeper. The projectile's fate was the same in 97%, and the energy that it kept differed by a mean 0.4% of the impact's. Where either cell lost an atom off its top, both lost as many in about 70%. The counts of broken bonds differed by 28% of their mean. This sort of impact hasn't been checked against measurements.", "depths": "Depths count down from the host's top, which is the highest atom of its own elements in the slab at rest, outside any loose molecule, and are negative above that. Bonds are judged by distance.", "first_atoms_near_the_line_of_flight_in_r²SCAN": [{"atom": "Si", "depth_Å": 0.71, "off_the_line_by_Å": 1.31, "bonded_to": "3 Si", "its_shortest_bond_Å": 2.32}, {"atom": "Si", "depth_Å": 1.45, "off_the_line_by_Å": 0.9, "bonded_to": "4 Si", "its_shortest_bond_Å": 2.33}, {"atom": "Si", "depth_Å": 2.98, "off_the_line_by_Å": 1.6, "bonded_to": "4 Si", "its_shortest_bond_Å": 2.33}, {"atom": "Si", "depth_Å": 4.31, "off_the_line_by_Å": 1.9, "bonded_to": "4 Si", "its_shortest_bond_Å": 2.33}], "outcome_in_r²SCAN": "The Ar is reflected, and keeps 1.96 eV (3.9% of its energy). Nothing else leaves within 377 fs. Once relaxed, atoms of the slab that have moved by over 1 Å: 8 Si (the deepest began 6.9 Å beneath the host's top), of which 4 took a like atom's place. The furthest move is 6.98 Å. Bonds between its remaining atoms that are broken: 15 Si–Si. New ones: 25 Si–Si (2.31 to 2.76 Å).", "the_trajectory_in_r²SCAN": {"fs": 377, "steps": 176, "the_projectile's_greatest_depth_Å": 2.8, "its_closest_approaches_Å": {"Si": 1.46}, "falls_to_a_lower_electronic_state": ["0.11 eV at 80 fs"], "what_came_clear": [{"what": "Ar", "through": "the top", "clear_after_fs": 317, "kinetic_energy_far_away_eV": 1.96, "degrees_from_the_normal": 16, "turned_by_degrees": 164, "cost_of_the_rest_of_its_way_when_taken_out_eV": 0.04}], "greatest_kinetic_energy_of_one_of_the_slab's_atoms_eV": {"Si": {"in_the_trajectory": 26.29, "from_a_head-on_collision_of_two_free_atoms": 48.48}}, "where_the_energy_is_at_the_end_eV": {"the_motion_of_all_that_left": 1.96, "the_motion_of_all_that_stayed": 9.43, "potential_energy": 24.94, "taken_up_by_friction": 13.47, "lost_in_changes_of_electronic_state": 0.11, "lost_by_the_total's_error": 0.09}, "some_steps": {"columns": ["fs", "the projectile's depth, Å", "its kinetic energy, eV", "its nearest atom, Å", "the slab's kinetic energy, eV", "the potential energy, eV"], "rows": [[0.8, -2.82, 50.02, "Si 3.77", 0.0, -0.02], [5.0, -2.17, 49.92, "Si 3.17", 0.0, 0.1], [9.2, -1.52, 49.26, "Si 2.59", 0.0, 0.77], [13.5, -0.87, 46.69, "Si 2.07", 0.04, 3.31], [17.9, -0.23, 38.37, "Si 1.66", 0.76, 10.94], [23.2, 0.4, 21.15, "Si 1.49", 9.57, 19.38], [24.4, 0.52, 16.05, "Si 1.46", 14.34, 19.75], [33.5, 1.04, 4.1, "Si 2.13", 36.45, 9.47], [91.1, 2.66, 0.81, "Si 2.52", 17.55, 30.91], [193.7, 1.48, 1.22, "Si 3.19", 12.49, 29.76], [244.7, 0.25, 1.51, "Si 2.93", 11.38, 28.48], [307.7, -1.58, 2.0, "Si 3.99", 10.31, 26.43], [349.7, null, null, null, 9.61, 25.69]]}}, "the_hardest_collision": {"about": "The step with the greatest force on the projectile, before anything had left. Its potential energy counts from the slab at rest and the projectile far away, and is a single point in each method on r²SCAN's structures. ", "fs": 24.4, "depth_Å": 0.52, "nearest_atom": "Si", "distance_Å": 1.46, "r²SCAN_force_eV_per_Å": 44.9, "the_projectile's_kinetic_energy_eV": 16.05, "potential_energy_eV": {"r²SCAN": 19.75, "r²SCAN+rVV10": 19.58, "PBEsol": 18.8, "RPBE": 20.37}, "the_methods'_spread": "1.57 eV, which is 3% of the impact's energy"}, "afterwards": {"about": "The slab was relaxed in r²SCAN to forces of 0.06 eV/Å, which can leave a few tenths of an eV of strain. The lasting energy is that of this slab, and of each atom or group that was taken out, relaxed and at rest, over the untouched slab's and the free projectile's. The other methods' are single points on r²SCAN's structures. One k-point couples the damage to its periodic images, so each method's value includes +1.01 eV, by which a shifted 2×2 mesh changes r²SCAN's on the same structures.", "methods_on_its_sign": "they agree", "starting_places_with_no_like_atom_within_1_Å": "4 Si", "the_furthest_moves_of_over_1_Å": ["Si from -0.84 -0.31 -1.45 to -4.93 -4.23 -5.52", "Si from 4.58 5.29 -6.91 to 0.51 1.24 -8.04", "Si from 1.21 0.50 -0.71 to 5.30 1.69 -1.72", "Si from -4.94 -4.21 -5.55 to -6.28 -5.57 -6.90", "Si from 4.44 -0.15 -1.43 to 4.56 0.94 0.54", "Si from 5.25 1.91 -0.71 to 6.81 0.68 -0.29", "Si from 2.77 -1.06 0.00 to 3.94 -0.57 -1.37", "Si from -1.76 -1.96 -0.01 to -1.41 -1.02 -1.38"]}, "starting_structure": {"about": "36 atoms at and beneath the first contact, relaxed in r²SCAN. All places are in Cartesian Å, with x and y from the aim, and z from the host's top. The line of flight crosses x = y = 0 at z = 1.99.", "cell": [[10.872, 10.872, 0.0], [-10.872, 10.872, 0.0], [0.0, 0.0, 25.9]], "r²SCAN_gap_on_these_k-points_eV": 0.43, "atoms": ["Si 2.77 -1.06 0.00", "Si -2.66 4.38 0.00", "Si -1.76 -1.96 -0.01", "Si 3.68 3.47 -0.01", "Si -0.20 -3.52 -0.70", "Si 5.25 1.91 -0.71", "Si -5.63 1.91 -0.71", "Si 1.21 0.50 -0.71", "Si 4.44 -0.15 -1.43", "Si -1.00 5.29 -1.43", "Si -1.00 -5.59 -1.43", "Si 1.86 -2.72 -1.43", "Si -3.57 2.72 -1.44", "Si -0.84 -0.31 -1.45", "Si 2.03 2.56 -1.45", "Si -3.41 -2.88 -1.45", "Si 0.51 3.92 -2.67", "Si 3.23 -4.23 -2.67", "Si -2.21 1.21 -2.68", "Si -4.92 -1.51 -2.67", "Si 5.95 -1.51 -2.67", "Si 0.52 -1.52 -2.98", "Si 3.24 1.20 -2.98", "Si -2.20 -4.24 -2.98", "Si -0.82 2.54 -4.08", "Si -3.59 -0.13 -4.08", "Si 4.61 -2.90 -4.08", "Si 1.90 -0.18 -4.31", "Si -0.86 -2.85 -4.31", "Si 4.57 2.58 -4.31", "Si 0.50 1.22 -5.55", "Si -2.26 -1.46 -5.55", "Si 3.29 -1.57 -5.55", "Si 0.53 -4.25 -5.55", "Si -2.15 3.87 -5.55", "Si -0.86 -0.14 -6.91"]}, "run_times": ["r²SCAN relaxation in VASP (176 atoms): 1,310 s on 32 vCPUs (Intel Xeon).", "single points of a free atom or molecule in VASP, in several spin states (r²SCAN) (1 atoms): 32 s on 16 vCPUs (AMD EPYC).", "a leg of a r²SCAN trajectory in VASP, 7 runs (177 atoms): 2,777 to 7,481 s each on 32 vCPUs (AMD EPYC, Intel Xeon).", "r²SCAN relaxation in VASP, after an impact (176 atoms): 5,869 s on 32 vCPUs (Intel Xeon).", "single points in VASP (r²SCAN, r²SCAN+rVV10, PBEsol, RPBE), 3 runs (176 to 177 atoms): 286 to 656 s each on 32 vCPUs (AMD EPYC, Intel Xeon).", "single points of a free atom or molecule in VASP, in several spin states (r²SCAN, r²SCAN+rVV10, PBEsol, RPBE) (1 atoms): 54 s on 16 vCPUs (AMD EPYC).", "single point in VASP (r²SCAN), 2 runs (176 atoms): 540 to 1,274 s each on 32 vCPUs (Intel Xeon).", "r²SCAN single point in VASP, with Bader's charges by critic2 (176 atoms): 283 s on 32 vCPUs (AMD EPYC)."]}